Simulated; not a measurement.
{"series": "Adsorption of Si(OEt)4 on H-ended Si", "what_changes": "the face", "about": "These values are gathered from the members' own records, and the series may have further members that aren't given here. A pair of members is compared in the methods that have both. The methods disagree on it if two put it in opposite orders, each by more than any stated margin, and it's otherwise too close to tell if one is within that margin. Signs are counted likewise. A percentage is null where the mean size is within the margin. Agreement between methods doesn't show that they're right.", "quantities": [{"quantity": "adsorption energy, in eV", "methods_and_checks": ["Plane-wave PAW DFT, with one adsorbate in a periodic slab's cell. A learned potential proposed the poses, r²SCAN+rVV10 relaxed the best, and the other functionals took its lowest structure, which they relaxed again on metals and left as it was elsewhere, so another form may be lower in them. Each value is for the lowest structure found in which the adsorbate stays whole, counted from the clean slab and the free adsorbate, and is negative for binding. A member that reacted in every start, or in effect in its lowest structure, is missing. Reactions weren't searched for and no barrier was calculated, so a member with no remark on a lower product may be only metastable too. Members can also differ in their cell, as each one's coverage shows, and unlike surfaces in their slab's thickness and in how fully they're ended."], "members": [{"member": "Si(100)-(2×1), with one H on each dimer atom", "note": "0.8 per nm²; no bond to the surface; its class is unchecked against measurements", "r²SCAN+rVV10": -0.56, "rev-vdW-DF2": -0.56, "RPBE-D3": -0.57, "HSE06-D3": -0.71, "ωB97M-V": -0.69}, {"member": "Si(110), with one H on each top Si atom", "note": "0.8 per nm²; no bond to the surface; its class is unchecked against measurements", "r²SCAN+rVV10": -0.6, "rev-vdW-DF2": -0.6, "RPBE-D3": -0.59, "HSE06-D3": -0.71, "ωB97M-V": -0.73}, {"member": "Si(111), with one H on each top Si atom", "note": "0.9 per nm²; no bond to the surface; its class is unchecked against measurements", "r²SCAN+rVV10": -0.55, "rev-vdW-DF2": -0.58, "RPBE-D3": -0.58, "HSE06-D3": -0.72, "ωB97M-V": -0.7}], "agreement": {"margin": 0.05, "all methods": {"on_each_member's_sign": {"agree": 3, "disagree": 0}, "on_each_pair's_order": {"agree": 0, "disagree": 0, "too_close_to_tell": 3}}, "rev-vdW-DF2 against r²SCAN+rVV10": {"on_each_member's_sign": {"agree": 3, "disagree": 0}, "on_each_pair's_order": {"agree": 0, "disagree": 0, "too_close_to_tell": 3}, "mean_difference": -0.01, "mean_absolute_difference_as_percent_of_the_mean_size": 1.8, "mean_absolute_difference_in_changes_between_members_as_percent_of_their_mean_size": null}, "RPBE-D3 against r²SCAN+rVV10": {"on_each_member's_sign": {"agree": 3, "disagree": 0}, "on_each_pair's_order": {"agree": 0, "disagree": 0, "too_close_to_tell": 3}, "mean_difference": -0.01, "mean_absolute_difference_as_percent_of_the_mean_size": 2.9, "mean_absolute_difference_in_changes_between_members_as_percent_of_their_mean_size": null}, "HSE06-D3 against r²SCAN+rVV10": {"on_each_member's_sign": {"agree": 3, "disagree": 0}, "on_each_pair's_order": {"agree": 0, "disagree": 0, "too_close_to_tell": 3}, "mean_difference": -0.143, "mean_absolute_difference_as_percent_of_the_mean_size": 25.1, "mean_absolute_difference_in_changes_between_members_as_percent_of_their_mean_size": null}, "ωB97M-V against r²SCAN+rVV10": {"on_each_member's_sign": {"agree": 3, "disagree": 0}, "on_each_pair's_order": {"agree": 0, "disagree": 0, "too_close_to_tell": 3}, "mean_difference": -0.137, "mean_absolute_difference_as_percent_of_the_mean_size": 24.0, "mean_absolute_difference_in_changes_between_members_as_percent_of_their_mean_size": null}}}]}